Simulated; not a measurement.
{"property": "binding of a point defect to a dislocation", "host": "Pt", "host_structure": "fcc", "dislocation": "1/2⟨110⟩ 60° dislocation", "burgers_vector": "1/2⟨110⟩, 2.77 Å long", "line": "⟨110⟩", "glide_plane": "{111}", "defect": "Ag in place of Pt", "series": ["Substitutes for Pt, and its vacancy, at the 1/2⟨110⟩ 60° dislocation in Pt, by defect", "Ag in place of Pt at the dislocations of Pt, by dislocation", "Substitutional Ag at the 1/2⟨110⟩ 60° dislocation in fcc elements, by host"], "definition": "The defect's energy in the perfect crystal less that at its best place found at the core, each over the same cell without it, so that a positive value means attraction. The defect is defined by the atoms added and removed, and may take any shape.", "cell": "A periodic cell of 630 atoms, 8.3 Å long along the line, has two straight dislocations of opposite sign. Each lies 22 Å from the nearest other, and the cell was strained to cancel its mean normal stresses across the line, which leaves shear stresses of up to 0.9 GPa. Like dislocations repeat every 42 Å on a glide plane, which makes a split or spread core narrower than a lone one. One dislocation takes the defect.", "method": "Plane-wave PAW DFT in our DFT code, at 0 K, with no vibrations or spin–orbit coupling. Every run has a cutoff of 330 eV (the middle of its fade, and below the program's default for many elements), with our DFT code's larger frozen core for Pt, and Gaussian smearing of 0.25 eV. PBEsol relaxed the structures, at its own lattice. The values in r²SCAN and RPBE are single points on those, scaled to each one's own volume. Each supercell's energy follows our DFT code's search for lower electronic states, magnetic ones included. The reference is a perfect supercell of 243 atoms with the same length along the line. Forces are under 0.02 eV/Å, with the atoms over 11 Å across the line from the defect held, on a 1×1×2 k-mesh that is shifted by a quarter step. Half-shifted meshes of 2×2×8 and 3×3×8 in the two cells, run from the same moments with no new search, change PBEsol's binding by -0.01 eV, which is added to each method's value. They also decide between places within 0.08 eV.", "search": "At the core the learned potential PET-MAD made 37 relaxations, from unlike sites and from random leaps. DFT relaxed 5 structures: the lowest of those and some sites picked for their strain or bonding. The perfect crystal was searched likewise, with 1 in DFT.", "known_errors": "This kind of calculation narrowly missed its check against measurements. r²SCAN gave 9 of 13 bindings within a factor of 1.5 (median error 18%), while H in Al, N in Fe, O in Ta and Ag in Al were 36 to 70% too weak. Differences between like cases had 13 of 16 signs right, but a median error of 53%, where 50% was allowed. That covers only the hosts Al, Fe, Ni, Cu, Ag, Ta and W. In a test with embedded-atom potentials, this cell bound a vacancy 15% more strongly in Al and 26% more strongly in Cu than a cell over twice as wide. In 5 DFT repeats, a line at least half as long again changed the binding by 0.015 eV (3%) on average. In 11 random cases, a search twice as wide and from another seed changed none by over 0.03 eV (3%). On nine bindings in Al, Cu, Mo and W, eight of them in smaller cells, r²SCAN in VASP differed by 0.012 eV (2%) on average, and by at most 0.035 eV (9%). On 27 in Al, Nb and Ta it differed by 0.029 eV (4%) on average, and most for Fe, whose moments differed too: by 0.12 eV (14%) in Ta, and by 0.23 eV in Nb, where our DFT code found no binding. In 58 tests of r²SCAN, PBEsol and RPBE on small cells, these settings gave forces within 0.5% of those at 600 eV with the default cores.", "binding_energy_eV": {"PBEsol": 0.22, "r²SCAN": 0.23, "RPBE": 0.24}, "agreement": "All find attraction. They span 0.02 eV, or 9% of their mean size.", "by_place": {"about": "PBEsol's binding at each unlike place that it relaxed, on the relaxations' mesh, plus the finer meshes' change of the best place's binding. So the other rows can be 0.1 eV off.", "columns": ["x from the core's middle (Å)", "y", "the clean site's volume (% over the crystal's)", "nearest atoms", "binding (eV)"], "rows": [[-1.7, 1.9, 7.4, "12 Pt at 2.72–3.04 Å", 0.22], [1.0, 1.9, 7.7, "12 Pt at 2.72–3.36 Å", 0.19], [-7.7, -11.7, -0.2, "12 Pt at 2.75–2.82 Å", -0.01, "between the dislocations"], [2.5, -0.3, -0.4, "11 Pt at 2.62–2.86 Å", -0.15], [-2.0, -0.4, -1.8, "12 Pt at 2.64–3.19 Å", -0.17]]}, "structures_in_PBEsol": {"about": "Of the main states. Atoms are given in Å from the guest, with z along the line, and at the core y normal to {111}. The crystal's nearest neighbours are 2.77 Å apart. A Löwdin charge depends on its basis, and suits only a comparison of the two places.", "clean_core": {"atoms_unlike_the_crystal's_by_common_neighbour_analysis_in_2.77_ang_of_line": {"hcp": 4, "other": 3}}, "at_the_core": {"ang_from_the_core's_middle": 2.5, "side": "away from the extra half-plane (stretched)", "clean_site's_Voronoi_volume_percent_over_the_crystal's": 7.4, "nearest_atoms": "12 Pt at 2.72–3.04 Å", "ang_off_its_site": 0.05, "host_atoms_that_moved_over_0.3_bonds": 0, "Lowdin_charge_e": 0.43, "moment_added_to_the_cell_muB": 0.0, "atoms": ["Ag 0.00 0.00 0.00", "Pt -0.32 -2.34 1.35", "Pt -0.92 2.21 -1.31", "Pt -0.32 -2.34 -1.45", "Pt -0.10 0.00 -2.78", "Pt -0.07 0.00 2.78", "Pt 1.67 2.22 0.18", "Pt -0.90 2.21 1.47", "Pt 1.94 -2.25 -0.10", "Pt 2.67 0.06 -1.31", "Pt -2.70 0.05 -1.35", "Pt 2.65 0.06 1.49", "Pt -2.68 0.05 1.44", "Pt -2.57 -2.26 0.00", "Pt 1.61 2.18 -2.58", "Pt 1.94 -2.25 2.67", "Pt 1.62 2.19 2.95", "Pt -3.41 2.27 0.09", "Pt 1.94 -2.25 -2.86"]}, "in_the_perfect_crystal": {"nearest_atoms": "12 Pt at 2.77–2.78 Å", "ang_off_its_site": 0.01, "host_atoms_that_moved_over_0.3_bonds": 0, "Lowdin_charge_e": 0.44, "moment_added_to_the_cell_muB": 0.0, "atoms": ["Ag 0.00 0.00 0.00", "Pt 0.00 0.00 2.77", "Pt 0.00 0.00 -2.77", "Pt -1.61 -2.27 0.00", "Pt 1.61 2.27 0.00", "Pt -2.41 0.00 -1.39", "Pt 2.41 0.00 1.39", "Pt 0.80 -2.27 -1.39", "Pt -0.80 2.27 -1.39", "Pt -0.80 2.27 1.39", "Pt 2.41 0.00 -1.39", "Pt 0.80 -2.27 1.39", "Pt -2.41 0.00 1.39", "Pt -1.60 -2.26 -2.77", "Pt 1.60 2.26 -2.76", "Pt 3.19 -2.26 0.00", "Pt -3.19 2.26 0.00", "Pt 1.59 2.26 2.77", "Pt -1.60 -2.26 2.77"]}}, "run_times": ["PBEsol relaxation of the host alone in the dipole's cell, with a search for lower electronic states, in our DFT code (630 atoms): 167 s on one H200.", "a search of a defect's sites and shapes, with the learned potential PET-MAD, 2 runs (243 to 630 atoms): 134 to 166 s each on 16 vCPUs (AMD EPYC).", "PBEsol relaxation of the defect in the dipole's cell, with a search for lower electronic states, in our DFT code, 5 runs (630 atoms): 156 to 171 s each on one H100.", "PBEsol single point of the host alone in the dipole's cell, on a finer mesh, in our DFT code (630 atoms): 90 s on one H200.", "PBEsol single point of the defect in the dipole's cell, on a finer mesh, in our DFT code, 2 runs (630 atoms): 123 to 163 s each on one H100.", "r²SCAN single point of the defect in the dipole's cell, with a search for lower electronic states, in our DFT code (630 atoms): 281 s on one H100.", "r²SCAN single point of the host alone in the dipole's cell, with a search for lower electronic states, in our DFT code (630 atoms): 267 s on one H100.", "RPBE single point of the defect in the dipole's cell, with a search for lower electronic states, in our DFT code (630 atoms): 140 s on one H100.", "RPBE single point of the host alone in the dipole's cell, with a search for lower electronic states, in our DFT code (630 atoms): 136 s on one H100.", "PBEsol relaxation of the host alone in the perfect supercell, with a search for lower electronic states, in our DFT code (243 atoms): 576 s on 16 vCPUs (AMD EPYC).", "PBEsol relaxation of the defect in the perfect supercell, with a search for lower electronic states, in our DFT code (243 atoms): 27 s on one H100.", "PBEsol single point of the host alone in the perfect supercell, on a finer mesh, in our DFT code (243 atoms): 25 s on one H200.", "PBEsol single point of the defect in the perfect supercell, on a finer mesh, in our DFT code (243 atoms): 26 s on one H100.", "r²SCAN single point of the defect in the perfect supercell, with a search for lower electronic states, in our DFT code (243 atoms): 41 s on one H100.", "r²SCAN single point of the host alone in the perfect supercell, with a search for lower electronic states, in our DFT code (243 atoms): 1,167 s on 16 vCPUs (AMD EPYC).", "RPBE single point of the defect in the perfect supercell, with a search for lower electronic states, in our DFT code (243 atoms): 42 s on one H100.", "RPBE single point of the host alone in the perfect supercell, with a search for lower electronic states, in our DFT code (243 atoms): 668 s on 16 vCPUs (AMD EPYC)."]}